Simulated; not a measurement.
{"series": "The (111) films of Pt (fcc), with F on the upper face", "what_changes": "the thickness", "about": "These values are gathered from the members' own records, and the series may have further members that aren't given here. A pair of members is compared in the methods that have both. The methods disagree on it if two put it in opposite orders, each by more than any stated margin, and it's otherwise too close to tell if one is within that margin. Signs are counted likewise. A percentage is null where the mean size is within the margin. Agreement between methods doesn't show that they're right.", "quantities": [{"quantity": "the ballistic conductance per area along [10-1], in 1/(fΩ m²)", "methods_and_checks": ["Plane-wave DFT in VASP, for perfect, free-standing cuts through the crystal, relaxed in PBEsol, and scaled to each other method's lattice. The cover has one atom in every 2 repeats of the bare film, or 7.5 per nm². It's perfectly ordered, so it changes the bands but scatters nothing. Its atoms lie 2.8 Å apart, in rows that are 4.8 Å apart and run at 60° to [10-1] and 30° to [1-21]. PBEsol+SOC has spin–orbit coupling. Sizes are nominal. The ballistic conductance counts the open channels at 300 K, and isn't a resistivity. It hasn't been checked against measurements."], "members": [{"member": "0.68 nm, of Pt6F", "PBEsol": 1.49, "r²SCAN": 1.47, "RPBE": 1.45, "PBEsol+SOC": 1.28}, {"member": "1.13 nm, of Pt10F", "PBEsol": 1.53, "r²SCAN": 1.45, "RPBE": 1.43, "PBEsol+SOC": 1.25}], "agreement": {"margin": 0.06, "all methods": {"on_each_member's_sign": {"agree": 2, "disagree": 0}, "on_each_pair's_order": {"agree": 0, "disagree": 0, "too_close_to_tell": 1}}, "r²SCAN against PBEsol": {"on_each_member's_sign": {"agree": 2, "disagree": 0}, "on_each_pair's_order": {"agree": 0, "disagree": 0, "too_close_to_tell": 1}, "mean_difference": -0.05, "mean_absolute_difference_as_percent_of_the_mean_size": 3.3, "mean_absolute_difference_in_changes_between_members_as_percent_of_their_mean_size": null}, "RPBE against PBEsol": {"on_each_member's_sign": {"agree": 2, "disagree": 0}, "on_each_pair's_order": {"agree": 0, "disagree": 0, "too_close_to_tell": 1}, "mean_difference": -0.07, "mean_absolute_difference_as_percent_of_the_mean_size": 4.6, "mean_absolute_difference_in_changes_between_members_as_percent_of_their_mean_size": null}, "PBEsol+SOC against PBEsol": {"on_each_member's_sign": {"agree": 2, "disagree": 0}, "on_each_pair's_order": {"agree": 0, "disagree": 0, "too_close_to_tell": 1}, "mean_difference": -0.245, "mean_absolute_difference_as_percent_of_the_mean_size": 16.2, "mean_absolute_difference_in_changes_between_members_as_percent_of_their_mean_size": null}}}, {"quantity": "the ballistic conductance per area along [1-21], in 1/(fΩ m²)", "methods_and_checks": ["Plane-wave DFT in VASP, for perfect, free-standing cuts through the crystal, relaxed in PBEsol, and scaled to each other method's lattice. The cover has one atom in every 2 repeats of the bare film, or 7.5 per nm². It's perfectly ordered, so it changes the bands but scatters nothing. Its atoms lie 2.8 Å apart, in rows that are 4.8 Å apart and run at 60° to [10-1] and 30° to [1-21]. PBEsol+SOC has spin–orbit coupling. Sizes are nominal. The ballistic conductance counts the open channels at 300 K, and isn't a resistivity. It hasn't been checked against measurements."], "members": [{"member": "0.68 nm, of Pt6F", "PBEsol": 1.63, "r²SCAN": 1.58, "RPBE": 1.57, "PBEsol+SOC": 1.41}, {"member": "1.13 nm, of Pt10F", "PBEsol": 1.61, "r²SCAN": 1.51, "RPBE": 1.48, "PBEsol+SOC": 1.32}], "agreement": {"margin": 0.06, "all methods": {"on_each_member's_sign": {"agree": 2, "disagree": 0}, "on_each_pair's_order": {"agree": 0, "disagree": 0, "too_close_to_tell": 1}}, "r²SCAN against PBEsol": {"on_each_member's_sign": {"agree": 2, "disagree": 0}, "on_each_pair's_order": {"agree": 0, "disagree": 0, "too_close_to_tell": 1}, "mean_difference": -0.075, "mean_absolute_difference_as_percent_of_the_mean_size": 4.6, "mean_absolute_difference_in_changes_between_members_as_percent_of_their_mean_size": null}, "RPBE against PBEsol": {"on_each_member's_sign": {"agree": 2, "disagree": 0}, "on_each_pair's_order": {"agree": 0, "disagree": 0, "too_close_to_tell": 1}, "mean_difference": -0.095, "mean_absolute_difference_as_percent_of_the_mean_size": 5.9, "mean_absolute_difference_in_changes_between_members_as_percent_of_their_mean_size": null}, "PBEsol+SOC against PBEsol": {"on_each_member's_sign": {"agree": 2, "disagree": 0}, "on_each_pair's_order": {"agree": 0, "disagree": 0, "too_close_to_tell": 1}, "mean_difference": -0.255, "mean_absolute_difference_as_percent_of_the_mean_size": 15.7, "mean_absolute_difference_in_changes_between_members_as_percent_of_their_mean_size": null}}}, {"quantity": "the adsorption energy over half a molecule, in eV", "methods_and_checks": ["Plane-wave DFT in VASP, for perfect, free-standing cuts through the crystal, relaxed in PBEsol, and scaled to each other method's lattice. The cover has one atom in every 2 repeats of the bare film, or 7.5 per nm². It's perfectly ordered, so it changes the bands but scatters nothing. Its atoms lie 2.8 Å apart, in rows that are 4.8 Å apart and run at 60° to [10-1] and 30° to [1-21]. PBEsol+SOC has spin–orbit coupling. Sizes are nominal. The ballistic conductance counts the open channels at 300 K, and isn't a resistivity. It hasn't been checked against measurements."], "members": [{"member": "0.68 nm, of Pt6F", "PBEsol": -1.98, "r²SCAN": -2.17, "RPBE": -1.71}, {"member": "1.13 nm, of Pt10F", "PBEsol": -1.88, "r²SCAN": -2.0, "RPBE": -1.67}], "agreement": {"margin": 0.03, "all methods": {"on_each_member's_sign": {"agree": 2, "disagree": 0}, "on_each_pair's_order": {"agree": 1, "disagree": 0}}, "r²SCAN against PBEsol": {"on_each_member's_sign": {"agree": 2, "disagree": 0}, "on_each_pair's_order": {"agree": 1, "disagree": 0}, "mean_difference": -0.155, "mean_absolute_difference_as_percent_of_the_mean_size": 8.0, "mean_absolute_difference_in_changes_between_members_as_percent_of_their_mean_size": 70.0}, "RPBE against PBEsol": {"on_each_member's_sign": {"agree": 2, "disagree": 0}, "on_each_pair's_order": {"agree": 1, "disagree": 0}, "mean_difference": 0.24, "mean_absolute_difference_as_percent_of_the_mean_size": 12.4, "mean_absolute_difference_in_changes_between_members_as_percent_of_their_mean_size": 60.0}}}]}